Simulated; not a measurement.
{"series": "Wet etching by HO₂⁻, as an oxidant, with 1 further water molecule: Si(GeH₃)–GeH₃, with H or OH on the centre", "what_changes": "the number of OH groups on the centre", "about": "These values are gathered from the members' own records, and the series may have further members that aren't given here. A pair of members is compared in the methods that have both. The methods disagree on it if two put it in opposite orders, each by more than any stated margin, and it's otherwise too close to tell if one is within that margin. Signs are counted likewise. A percentage is null where the mean size is within the margin. Agreement between methods doesn't show that they're right.", "quantities": [{"quantity": "the free-energy barrier at 25 °C, in kJ/mol, as the largest rise from the separate reactants, their complex or an intermediate", "methods_and_checks": ["Each cluster is a free molecule, whose name gives the bond that breaks after a dash, or as atoms 1 and 2 of its SMILES, and one step's rate isn't a film's etch rate. The functionals' values are def2-TZVPD single points by PySCF 2.15.1, in SMD water unless another continuum is named, on B3LYP-D4's structures, which a learned potential proposed, and with B3LYP-D4's vibrations. Any CCSD(T) is Psi4 1.11's DLPNO, with MP2's correction to the basis limit and ωB97M-V's solvation. The separate reactants are the cluster alone, and the etchant with its waters, each at 1 mol/L but for water, which is pure. Every method's barrier is along the path whose top is the lowest found by ωB97M-V, though it may start from a minimum beside that path, and every method's highest free energy is on that same path, which needn't be the lowest by the other methods. These calculations missed their check against measurements. ωB97M-V's barriers are 13 kJ/mol (17%) off on average for molecules in water, and order 49 of 53 clearly different pairs rightly, but its differences are about as far off as the measured ones are large. Against films' etch rates it's 27 kJ/mol (30%) off for Si, Ge and their compounds, and 44 (54%) too low for metals' oxides. It orders only 24 of 35 clear pairs of films rightly, and wrongly makes nitride faster than silica in dilute HF, and Ge slower than Si in H₂O₂.", "The continuum alone hydrates a small ion too weakly, so with few waters the separate reactants lie too high, by tens of kJ/mol where there are none, and the levels above them are too low. The barrier can still be much higher, with so little water to carry a proton or hydrate the group that leaves.", "In our oxidations by peroxides, ωB97M-V is on average 14 kJ/mol (about 12% of the barrier) above CCSD(T) at 100 highest saddles whose O–O is over 1.7 Å, by up to 49, but on average level with it at 292 shorter ones. So a barrier with a long O–O is probably too high, and its choice between two mechanisms with unlike O–O lengths is unreliable.", "The products' complex is the lowest oxidised form that was found, which may lie further steps beyond the last saddle."], "members": [{"member": "SiH₂(GeH₃)–GeH₃", "note": "Oxidation in several steps.", "ωB97M-V": 38.6, "PBE0-D3(BJ)": 36.0, "r²SCAN-D4": 30.4, "LC-ωPBE-D3(BJ)": 63.3, "CCSD(T)": 36.6, "ωB97M-V in C-PCM": 36.5}, {"member": "Si(GeH₃)(OH)₂–GeH₃", "note": "Oxidation in several steps.", "ωB97M-V": 29.4, "PBE0-D3(BJ)": 35.2, "r²SCAN-D4": 30.8, "LC-ωPBE-D3(BJ)": 35.3, "ωB97M-V in C-PCM": 20.9}], "agreement": {"margin": 4.0, "all methods": {"on_each_member's_sign": {"agree": 2, "disagree": 0}, "on_each_pair's_order": {"agree": 0, "disagree": 0, "too_close_to_tell": 1}}, "PBE0-D3(BJ) against ωB97M-V": {"on_each_member's_sign": {"agree": 2, "disagree": 0}, "on_each_pair's_order": {"agree": 0, "disagree": 0, "too_close_to_tell": 1}, "mean_difference": 1.6, "mean_absolute_difference_as_percent_of_the_mean_size": 12.4, "mean_absolute_difference_in_changes_between_members_as_percent_of_their_mean_size": 91.3}, "r²SCAN-D4 against ωB97M-V": {"on_each_member's_sign": {"agree": 2, "disagree": 0}, "on_each_pair's_order": {"agree": 0, "disagree": 0, "too_close_to_tell": 1}, "mean_difference": -3.4, "mean_absolute_difference_as_percent_of_the_mean_size": 14.1, "mean_absolute_difference_in_changes_between_members_as_percent_of_their_mean_size": 104.3}, "LC-ωPBE-D3(BJ) against ωB97M-V": {"on_each_member's_sign": {"agree": 2, "disagree": 0}, "on_each_pair's_order": {"agree": 1, "disagree": 0}, "mean_difference": 15.3, "mean_absolute_difference_as_percent_of_the_mean_size": 45.0, "mean_absolute_difference_in_changes_between_members_as_percent_of_their_mean_size": 204.3}, "ωB97M-V in C-PCM against ωB97M-V": {"on_each_member's_sign": {"agree": 2, "disagree": 0}, "on_each_pair's_order": {"agree": 1, "disagree": 0}, "mean_difference": -5.3, "mean_absolute_difference_as_percent_of_the_mean_size": 15.6, "mean_absolute_difference_in_changes_between_members_as_percent_of_their_mean_size": 69.6}}}, {"quantity": "the path's highest free energy above the separate reactants at 25 °C, in kJ/mol", "methods_and_checks": ["Each cluster is a free molecule, whose name gives the bond that breaks after a dash, or as atoms 1 and 2 of its SMILES, and one step's rate isn't a film's etch rate. The functionals' values are def2-TZVPD single points by PySCF 2.15.1, in SMD water unless another continuum is named, on B3LYP-D4's structures, which a learned potential proposed, and with B3LYP-D4's vibrations. Any CCSD(T) is Psi4 1.11's DLPNO, with MP2's correction to the basis limit and ωB97M-V's solvation. The separate reactants are the cluster alone, and the etchant with its waters, each at 1 mol/L but for water, which is pure. Every method's barrier is along the path whose top is the lowest found by ωB97M-V, though it may start from a minimum beside that path, and every method's highest free energy is on that same path, which needn't be the lowest by the other methods. These calculations missed their check against measurements. ωB97M-V's barriers are 13 kJ/mol (17%) off on average for molecules in water, and order 49 of 53 clearly different pairs rightly, but its differences are about as far off as the measured ones are large. Against films' etch rates it's 27 kJ/mol (30%) off for Si, Ge and their compounds, and 44 (54%) too low for metals' oxides. It orders only 24 of 35 clear pairs of films rightly, and wrongly makes nitride faster than silica in dilute HF, and Ge slower than Si in H₂O₂.", "The continuum alone hydrates a small ion too weakly, so with few waters the separate reactants lie too high, by tens of kJ/mol where there are none, and the levels above them are too low. The barrier can still be much higher, with so little water to carry a proton or hydrate the group that leaves.", "In our oxidations by peroxides, ωB97M-V is on average 14 kJ/mol (about 12% of the barrier) above CCSD(T) at 100 highest saddles whose O–O is over 1.7 Å, by up to 49, but on average level with it at 292 shorter ones. So a barrier with a long O–O is probably too high, and its choice between two mechanisms with unlike O–O lengths is unreliable.", "The products' complex is the lowest oxidised form that was found, which may lie further steps beyond the last saddle."], "members": [{"member": "SiH₂(GeH₃)–GeH₃", "ωB97M-V": 38.6, "PBE0-D3(BJ)": 36.0, "r²SCAN-D4": 30.4, "LC-ωPBE-D3(BJ)": 63.3, "CCSD(T)": 36.6, "ωB97M-V in C-PCM": 36.5}, {"member": "Si(GeH₃)(OH)₂–GeH₃", "ωB97M-V": 17.2, "PBE0-D3(BJ)": 19.2, "r²SCAN-D4": 9.1, "LC-ωPBE-D3(BJ)": 27.2, "ωB97M-V in C-PCM": -6.8}], "agreement": {"margin": 4.0, "all methods": {"on_each_member's_sign": {"agree": 1, "disagree": 1}, "on_each_pair's_order": {"agree": 1, "disagree": 0}}, "PBE0-D3(BJ) against ωB97M-V": {"on_each_member's_sign": {"agree": 2, "disagree": 0}, "on_each_pair's_order": {"agree": 1, "disagree": 0}, "mean_difference": -0.3, "mean_absolute_difference_as_percent_of_the_mean_size": 8.2, "mean_absolute_difference_in_changes_between_members_as_percent_of_their_mean_size": 21.5}, "r²SCAN-D4 against ωB97M-V": {"on_each_member's_sign": {"agree": 2, "disagree": 0}, "on_each_pair's_order": {"agree": 1, "disagree": 0}, "mean_difference": -8.15, "mean_absolute_difference_as_percent_of_the_mean_size": 29.2, "mean_absolute_difference_in_changes_between_members_as_percent_of_their_mean_size": 0.5}, "LC-ωPBE-D3(BJ) against ωB97M-V": {"on_each_member's_sign": {"agree": 2, "disagree": 0}, "on_each_pair's_order": {"agree": 1, "disagree": 0}, "mean_difference": 17.3, "mean_absolute_difference_as_percent_of_the_mean_size": 62.2, "mean_absolute_difference_in_changes_between_members_as_percent_of_their_mean_size": 68.7}, "ωB97M-V in C-PCM against ωB97M-V": {"on_each_member's_sign": {"agree": 1, "disagree": 1}, "on_each_pair's_order": {"agree": 1, "disagree": 0}, "mean_difference": -13.1, "mean_absolute_difference_as_percent_of_the_mean_size": 46.8, "mean_absolute_difference_in_changes_between_members_as_percent_of_their_mean_size": 102.3}}}]}